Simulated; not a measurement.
{"formula": "AcTiO2N", "space_group": "P2_1", "property": "orbital make-up of the electronic states", "method": {"name": "r²SCAN, with Löwdin's projections of the states", "program": "our DFT code", "known_error": "In our tests on 61 crystals, our DFT code and VASP agreed within 0.05 eV on a centre and 1 point on a share nine times in ten, but another choice of orbitals often changes a share by 10 to 60% of itself, and typically moves a centre by 0.1 eV, or by 0.3 for an early metal's d and 0.7 for a metal's p."}, "notes": ["Our DFT code projects the states on free atoms' orbitals, made orthogonal by Löwdin's method, and our own script averages over energy, so counts and shares are approximate.", "A shell's centre is the mean energy of the middle 80% of its filled states, over all its element's atoms, and its marks are the means around their 10% and 90% points. Its count includes its share of the bonds, so a formally empty shell has one too.", "What a shell has below the lowest energy that is counted, as in the 2s bands of N, O and F, is left out, so its count can be short.", "Energies are from the valence-band top, and states are counted down to −12 eV. A shell may have gaps between its marks, so its centre is a mean and needn't be a level. Weight in a distant band can pull a mark far out, and the centre too.", "The shares of the highest filled and the lowest empty state are means over any states that are degenerate with them. Those within 0.3 eV can differ, since a flatter band nearby can outweigh that state.", "The rest of the states lies in shells that aren't named, such as most elements' outer s, or in no orbital, as between the atoms. Most metals' empty p shells aren't projected on, so their neighbours' counts and shares take in part of that weight.", "The d shell of Ac is wide enough to take in part of the neighbours' states, so its weight in the filled states can be too high.", "The f shell of Ac is empty in the free atom, so its count is mixed in from other states, and its weight in the filled states depends much on the projection.", "The values leave out spin–orbit coupling.", "The remaining notes are on the crystal's structure and ground state.", "The gap in r²SCAN is typically 20 to 30% too narrow, by our tests."], "structure": {"cell": {"a": 5.651, "b": 5.646, "c": 8.092, "beta": 90.2}, "sites": [["Ac", "2a", 0.2444, 0, 0.2567], ["Ac", "2a", 0.2474, 0.0023, 0.7426], ["Ti", "2a", 0.2502, 0.4989, 0.0169], ["Ti", "2a", 0.2678, 0.5042, 0.4989], ["O", "2a", 0.0274, 0.2048, 0.495], ["O", "2a", 0.0334, 0.774, 0.9944], ["O", "2a", 0.2404, 0.4767, 0.7502], ["O", "2a", 0.4671, 0.208, 0.0054], ["N", "2a", 0.2467, 0.501, 0.2443], ["N", "2a", 0.4763, 0.7621, 0.5047]], "relaxed_in": "r²SCAN", "starting_structure": "a guess, made by putting other elements into another crystal's structure, and relaxing or resizing it with learned potentials"}, "values": {"filled_shells": {"Ac 6d": {"electrons_per_atom": 1.1, "centre_eV": -3.41, "lower_mark_eV": -5.0, "upper_mark_eV": -1.4}, "Ac 5f": {"electrons_per_atom": 0.4, "centre_eV": -2.83, "lower_mark_eV": -4.9, "upper_mark_eV": -1.0}, "Ti 3d": {"electrons_per_atom": 2.0, "centre_eV": -3.45, "lower_mark_eV": -5.0, "upper_mark_eV": -1.3}, "O 2p": {"electrons_per_atom": 4.8, "centre_eV": -3.42, "lower_mark_eV": -5.0, "upper_mark_eV": -1.6}, "N 2p": {"electrons_per_atom": 4.0, "centre_eV": -2.04, "lower_mark_eV": -3.9, "upper_mark_eV": -0.7}}, "shares_within_0.3_eV_of_the_valence_band_top_percent": {"N 2p": 68, "O 2p": 12, "Ti 3d": 8, "Ac 6d": 6, "Ac 5f": 3, "the rest": 2}, "shares_within_0.3_eV_of_the_conduction_band_bottom_percent": {"Ti 3d": 91, "O 2p": 3, "Ac 6d": 3, "Ac 5f": 2, "the rest": 1}, "shares_of_the_highest_filled_state_percent": {"N 2p": 68, "O 2p": 12, "Ti 3d": 8, "Ac 6d": 6, "Ac 5f": 3, "the rest": 2}, "shares_of_the_lowest_empty_state_percent": {"Ti 3d": 94, "Ac 6d": 3, "Ac 5f": 2, "O 2p": 1}}, "ground_state": {"method": "r²SCAN", "program": "our DFT code", "energy_above_hull_meV_per_atom": 0, "magnetic_order": "none"}, "run_times": {"this_property": ["Our DFT code, r²SCAN single point with density of states (20 atoms, 75 k-points, 700-point k-mesh for the density of states): 3.1 min on 16 vCPUs (Intel Xeon)."]}}